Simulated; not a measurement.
{"series": "W clusters on TiN(111), with a full layer of NH in the places of the next N", "what_changes": "the number of atoms", "about": "These values are gathered from the members' own records, and the series may have further members that aren't given here. A pair of members is compared in the methods that have both. The methods disagree on it if two put it in opposite orders, each by more than any stated margin, and it's otherwise too close to tell if one is within that margin. Signs are counted likewise. A percentage is null where the mean size is within the margin. Agreement between methods doesn't show that they're right.", "quantities": [{"quantity": "heaped less flat, for the whole cluster (positive if flat is lower), in eV", "methods_and_checks": ["Slab DFT in our DFT code, on the lowest flat and heaped clusters that a search with learned potentials and DFT found. Each semilocal method relaxed those, and any hybrid's or VASP's values are single points. A positive binding is a gain. One that breaks or much stretches a bond of the slab counts as reacted, and is used only where no other was found, or where most clusters react. A cluster is heaped if an atom sits on top of others, or stands over 1.2 Å above one and clearly further from the slab, so an upright one counts. Any other is called flat, and can be tilted, puckered or even three-dimensional. Either may be a saddle. This method missed our own marks against measurements. In r²SCAN+rVV10, dimers' binding on metals had a median error of 47% (0.09 eV; always guessing the measured median gives 34%), too strong in 6 of 14, with the right sign in 10 of 11 changes over 0.1 eV. Lone atoms' binding, nearly all on metals, had a median error of 26% (0.53 eV; always guessing the measured median gives 15%), too strong in 21 of 26, with the right sign in 48 of 62 changes over 0.1 eV. Whether the flat cluster of six is the lower gave the observed wetting in 50 of 59 pairs, and wrongly said 'wets' in 9 and 'does not wet' in 0, while guessing that metals alone are wetted gets 50. No nitride, silica or passivated face was among these. The search can miss a form's lowest cluster, and the slab, its mesh or a sheet's cell can be too small. A search of twice the effort from another seed, on 25 random pairs whose surface mostly stays intact, ended over 0.1 eV lower for 8 of 129 structures and as much higher for 1 (by at most 1.2 eV, or 11% of that one's binding against free atoms). It found 6 forms that the first hadn't, and missed 3. With a denser mesh (and a metal one layer thicker) or a wider sheet, the binding per atom of 12 clusters of four against free atoms moved by at most 0.09 eV (2%). Heaped less flat moved by at most 0.11 eV (10% of its mean size), but for one case whose new search missed the lowest heap, by 2.0 eV."], "members": [{"member": "2 atoms", "note": "A reacted structure lies 3.2 eV lower in r²SCAN+rVV10. Its own record lists doubts.", "r²SCAN+rVV10": 1.12, "RPBE": 0.84, "PBEsol": 1.79}, {"member": "3 atoms", "note": "A reacted structure lies 4.0 eV lower in r²SCAN+rVV10. Its own record lists doubts.", "r²SCAN+rVV10": -0.21, "RPBE": -0.57, "PBEsol": 0.1}, {"member": "4 atoms", "note": "A reacted structure lies 5.2 eV lower in r²SCAN+rVV10. Its own record lists doubts.", "r²SCAN+rVV10": -4.09, "RPBE": -4.01, "PBEsol": -4.98}, {"member": "5 atoms", "note": "A reacted structure lies 7.4 eV lower in r²SCAN+rVV10. Its own record lists doubts.", "r²SCAN+rVV10": -4.6, "RPBE": -4.83, "PBEsol": -5.08}, {"member": "6 atoms", "note": "A reacted structure lies 7.1 eV lower in r²SCAN+rVV10. Its own record lists doubts.", "r²SCAN+rVV10": -4.89, "RPBE": -5.24, "PBEsol": -5.27}], "agreement": {"margin": 0.05, "all methods": {"on_each_member's_sign": {"agree": 4, "disagree": 1}, "on_each_pair's_order": {"agree": 10, "disagree": 0}}, "RPBE against r²SCAN+rVV10": {"on_each_member's_sign": {"agree": 5, "disagree": 0}, "on_each_pair's_order": {"agree": 10, "disagree": 0}, "mean_difference": -0.228, "mean_absolute_difference_as_percent_of_the_mean_size": 8.7, "mean_absolute_difference_in_changes_between_members_as_percent_of_their_mean_size": 6.1}, "PBEsol against r²SCAN+rVV10": {"on_each_member's_sign": {"agree": 4, "disagree": 1}, "on_each_pair's_order": {"agree": 10, "disagree": 0}, "mean_difference": -0.154, "mean_absolute_difference_as_percent_of_the_mean_size": 18.3, "mean_absolute_difference_in_changes_between_members_as_percent_of_their_mean_size": 23.8}}}, {"quantity": "binding of the last atom, against a lone adatom, in eV", "methods_and_checks": ["Slab DFT in our DFT code, on the lowest flat and heaped clusters that a search with learned potentials and DFT found. Each semilocal method relaxed those, and any hybrid's or VASP's values are single points. A positive binding is a gain. One that breaks or much stretches a bond of the slab counts as reacted, and is used only where no other was found, or where most clusters react. A cluster is heaped if an atom sits on top of others, or stands over 1.2 Å above one and clearly further from the slab, so an upright one counts. Any other is called flat, and can be tilted, puckered or even three-dimensional. Either may be a saddle. This method missed our own marks against measurements. In r²SCAN+rVV10, dimers' binding on metals had a median error of 47% (0.09 eV; always guessing the measured median gives 34%), too strong in 6 of 14, with the right sign in 10 of 11 changes over 0.1 eV. Lone atoms' binding, nearly all on metals, had a median error of 26% (0.53 eV; always guessing the measured median gives 15%), too strong in 21 of 26, with the right sign in 48 of 62 changes over 0.1 eV. Whether the flat cluster of six is the lower gave the observed wetting in 50 of 59 pairs, and wrongly said 'wets' in 9 and 'does not wet' in 0, while guessing that metals alone are wetted gets 50. No nitride, silica or passivated face was among these. The search can miss a form's lowest cluster, and the slab, its mesh or a sheet's cell can be too small. A search of twice the effort from another seed, on 25 random pairs whose surface mostly stays intact, ended over 0.1 eV lower for 8 of 129 structures and as much higher for 1 (by at most 1.2 eV, or 11% of that one's binding against free atoms). It found 6 forms that the first hadn't, and missed 3. With a denser mesh (and a metal one layer thicker) or a wider sheet, the binding per atom of 12 clusters of four against free atoms moved by at most 0.09 eV (2%). Heaped less flat moved by at most 0.11 eV (10% of its mean size), but for one case whose new search missed the lowest heap, by 2.0 eV."], "members": [{"member": "2 atoms", "note": "A reacted structure lies 3.2 eV lower in r²SCAN+rVV10. Its own record lists doubts.", "r²SCAN+rVV10": 0.83, "RPBE": 0.8, "PBEsol": 0.67}, {"member": "3 atoms", "note": "A reacted structure lies 4.0 eV lower in r²SCAN+rVV10. Its own record lists doubts.", "r²SCAN+rVV10": 1.31, "RPBE": 1.34, "PBEsol": 0.82}, {"member": "4 atoms", "note": "A reacted structure lies 5.2 eV lower in r²SCAN+rVV10. Its own record lists doubts.", "r²SCAN+rVV10": 2.54, "RPBE": 2.35, "PBEsol": 2.49}, {"member": "5 atoms", "note": "A reacted structure lies 7.4 eV lower in r²SCAN+rVV10. Its own record lists doubts.", "r²SCAN+rVV10": 0.48, "RPBE": 0.71, "PBEsol": -0.06}, {"member": "6 atoms", "note": "A reacted structure lies 7.1 eV lower in r²SCAN+rVV10. Its own record lists doubts.", "r²SCAN+rVV10": 2.15, "RPBE": 2.13, "PBEsol": 1.5}], "agreement": {"margin": 0.05, "all methods": {"on_each_member's_sign": {"agree": 4, "disagree": 1}, "on_each_pair's_order": {"agree": 10, "disagree": 0}}, "RPBE against r²SCAN+rVV10": {"on_each_member's_sign": {"agree": 5, "disagree": 0}, "on_each_pair's_order": {"agree": 10, "disagree": 0}, "mean_difference": 0.004, "mean_absolute_difference_as_percent_of_the_mean_size": 6.8, "mean_absolute_difference_in_changes_between_members_as_percent_of_their_mean_size": 16.5}, "PBEsol against r²SCAN+rVV10": {"on_each_member's_sign": {"agree": 4, "disagree": 1}, "on_each_pair's_order": {"agree": 10, "disagree": 0}, "mean_difference": -0.378, "mean_absolute_difference_as_percent_of_the_mean_size": 25.9, "mean_absolute_difference_in_changes_between_members_as_percent_of_their_mean_size": 29.0}}}, {"quantity": "energy per atom over the bulk metal, in eV", "methods_and_checks": ["Slab DFT in our DFT code, on the lowest flat and heaped clusters that a search with learned potentials and DFT found. Each semilocal method relaxed those, and any hybrid's or VASP's values are single points. A positive binding is a gain. One that breaks or much stretches a bond of the slab counts as reacted, and is used only where no other was found, or where most clusters react. A cluster is heaped if an atom sits on top of others, or stands over 1.2 Å above one and clearly further from the slab, so an upright one counts. Any other is called flat, and can be tilted, puckered or even three-dimensional. Either may be a saddle. This method missed our own marks against measurements. In r²SCAN+rVV10, dimers' binding on metals had a median error of 47% (0.09 eV; always guessing the measured median gives 34%), too strong in 6 of 14, with the right sign in 10 of 11 changes over 0.1 eV. Lone atoms' binding, nearly all on metals, had a median error of 26% (0.53 eV; always guessing the measured median gives 15%), too strong in 21 of 26, with the right sign in 48 of 62 changes over 0.1 eV. Whether the flat cluster of six is the lower gave the observed wetting in 50 of 59 pairs, and wrongly said 'wets' in 9 and 'does not wet' in 0, while guessing that metals alone are wetted gets 50. No nitride, silica or passivated face was among these. The search can miss a form's lowest cluster, and the slab, its mesh or a sheet's cell can be too small. A search of twice the effort from another seed, on 25 random pairs whose surface mostly stays intact, ended over 0.1 eV lower for 8 of 129 structures and as much higher for 1 (by at most 1.2 eV, or 11% of that one's binding against free atoms). It found 6 forms that the first hadn't, and missed 3. With a denser mesh (and a metal one layer thicker) or a wider sheet, the binding per atom of 12 clusters of four against free atoms moved by at most 0.09 eV (2%). Heaped less flat moved by at most 0.11 eV (10% of its mean size), but for one case whose new search missed the lowest heap, by 2.0 eV."], "members": [{"member": "2 atoms", "note": "A reacted structure lies 3.2 eV lower in r²SCAN+rVV10. Its own record lists doubts.", "r²SCAN+rVV10": 3.83, "RPBE": 3.52, "PBEsol": 3.33}, {"member": "3 atoms", "note": "A reacted structure lies 4.0 eV lower in r²SCAN+rVV10. Its own record lists doubts.", "r²SCAN+rVV10": 3.53, "RPBE": 3.21, "PBEsol": 3.16}, {"member": "4 atoms", "note": "A reacted structure lies 5.2 eV lower in r²SCAN+rVV10. Its own record lists doubts.", "r²SCAN+rVV10": 3.07, "RPBE": 2.8, "PBEsol": 2.67}, {"member": "5 atoms", "note": "A reacted structure lies 7.4 eV lower in r²SCAN+rVV10. Its own record lists doubts.", "r²SCAN+rVV10": 3.21, "RPBE": 2.88, "PBEsol": 2.88}, {"member": "6 atoms", "note": "A reacted structure lies 7.1 eV lower in r²SCAN+rVV10. Its own record lists doubts.", "r²SCAN+rVV10": 3.03, "RPBE": 2.7, "PBEsol": 2.76}], "agreement": {"margin": 0.04, "all methods": {"on_each_member's_sign": {"agree": 5, "disagree": 0}, "on_each_pair's_order": {"agree": 9, "disagree": 1}}, "RPBE against r²SCAN+rVV10": {"on_each_member's_sign": {"agree": 5, "disagree": 0}, "on_each_pair's_order": {"agree": 9, "disagree": 0, "too_close_to_tell": 1}, "mean_difference": -0.312, "mean_absolute_difference_as_percent_of_the_mean_size": 9.4, "mean_absolute_difference_in_changes_between_members_as_percent_of_their_mean_size": 6.8}, "PBEsol against r²SCAN+rVV10": {"on_each_member's_sign": {"agree": 5, "disagree": 0}, "on_each_pair's_order": {"agree": 9, "disagree": 0, "too_close_to_tell": 1}, "mean_difference": -0.374, "mean_absolute_difference_as_percent_of_the_mean_size": 11.2, "mean_absolute_difference_in_changes_between_members_as_percent_of_their_mean_size": 25.7}}}]}